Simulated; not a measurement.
{"series": "Adsorption of the monoaminosilanes on bare bixbyite In₂O₃(111)", "what_changes": "the amino group", "about": "These values are gathered from the members' own records, and the series may have further members that aren't given here. A pair of members is compared in the methods that have both. The methods disagree on it if two put it in opposite orders, each by more than any stated margin, and it's otherwise too close to tell if one is within that margin. Signs are counted likewise. A percentage is null where the mean size is within the margin. Agreement between methods doesn't show that they're right.", "quantities": [{"quantity": "adsorption energy, in eV", "methods_and_checks": ["Plane-wave PAW DFT, with one adsorbate in a periodic slab's cell. A learned potential proposed the poses, r²SCAN+rVV10 relaxed the best, and the other functionals took its lowest structure, which they relaxed again on metals and left as it was elsewhere, so another form may be lower in them. Each value is for the lowest structure found in which the adsorbate stays whole, counted from the clean slab and the free adsorbate, and is negative for binding. A member that reacted in every start, or in effect in its lowest structure, is missing. Reactions weren't searched for and no barrier was calculated, so a member with no remark on a lower product may be only metastable too. Members can also differ in their cell, as each one's coverage shows, and unlike surfaces in their slab's thickness and in how fully they're ended."], "members": [{"member": "SiH3(NMe2)", "note": "0.6 per nm²; Si bonded to the surface's O at 1.72 Å, with 1 Si–H bond much stretched; the search also met a lower product of a reaction, at -3.16 eV in r²SCAN+rVV10; that product may have a partly filled band, so its energy may depend more than usual on the coverage; its class is unchecked against measurements; its own record has a doubt", "r²SCAN+rVV10": -1.58, "rev-vdW-DF2": -1.15, "RPBE-D3": -0.96, "HSE06-D3": -1.68, "ωB97M-V": -1.6}, {"member": "SiH3(NiPr2)", "note": "0.6 per nm²; Si bonded to the surface's O at 1.72 Å; the search also met a lower product of a reaction, at -3.13 eV in r²SCAN+rVV10; that product may have a partly filled band, so its energy may depend more than usual on the coverage; its class is unchecked against measurements; its own record has a doubt", "r²SCAN+rVV10": -1.28, "rev-vdW-DF2": -0.84, "RPBE-D3": -0.69, "HSE06-D3": -1.38, "ωB97M-V": -1.23}, {"member": "SiH3(NSi2H6)", "note": "0.6 per nm²; Si bonded to the surface's O at 1.83 Å; the search also met a lower product of a reaction, at -3.06 eV in r²SCAN+rVV10; that product may have a partly filled band, so its energy may depend more than usual on the coverage; its class is unchecked against measurements; its own record has a doubt", "r²SCAN+rVV10": -1.42, "rev-vdW-DF2": -1.0, "RPBE-D3": -0.73, "HSE06-D3": -1.62, "ωB97M-V": -1.47}], "agreement": {"margin": 0.05, "all methods": {"on_each_member's_sign": {"agree": 3, "disagree": 0}, "on_each_pair's_order": {"agree": 2, "disagree": 0, "too_close_to_tell": 1}}, "rev-vdW-DF2 against r²SCAN+rVV10": {"on_each_member's_sign": {"agree": 3, "disagree": 0}, "on_each_pair's_order": {"agree": 3, "disagree": 0}, "mean_difference": 0.43, "mean_absolute_difference_as_percent_of_the_mean_size": 30.1, "mean_absolute_difference_in_changes_between_members_as_percent_of_their_mean_size": 6.7}, "RPBE-D3 against r²SCAN+rVV10": {"on_each_member's_sign": {"agree": 3, "disagree": 0}, "on_each_pair's_order": {"agree": 2, "disagree": 0, "too_close_to_tell": 1}, "mean_difference": 0.633, "mean_absolute_difference_as_percent_of_the_mean_size": 44.4, "mean_absolute_difference_in_changes_between_members_as_percent_of_their_mean_size": 33.3}, "HSE06-D3 against r²SCAN+rVV10": {"on_each_member's_sign": {"agree": 3, "disagree": 0}, "on_each_pair's_order": {"agree": 3, "disagree": 0}, "mean_difference": -0.133, "mean_absolute_difference_as_percent_of_the_mean_size": 9.3, "mean_absolute_difference_in_changes_between_members_as_percent_of_their_mean_size": 33.3}, "ωB97M-V against r²SCAN+rVV10": {"on_each_member's_sign": {"agree": 3, "disagree": 0}, "on_each_pair's_order": {"agree": 3, "disagree": 0}, "mean_difference": -0.00667, "mean_absolute_difference_as_percent_of_the_mean_size": 2.8, "mean_absolute_difference_in_changes_between_members_as_percent_of_their_mean_size": 33.3}}}]}